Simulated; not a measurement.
{"formula": "Sr5AlI5", "space_group": "C2/m", "property": "Bader charges", "method": {"name": "r²SCAN+rVV10, with Bader's analysis of the density", "program": "our DFT code", "known_error": "In our tests on over 100 crystals, our DFT code's and VASP's mean charges of an element differed by 0.01 e in the median, and by about 0.3 e at most, in perchlorates, where our DFT code's match a calculation with all the electrons."}, "notes": ["A Bader charge is not an oxidation state: in a salt it's usually smaller, and in an alloy it also counts how the atoms share the space.", "Our own script averages the atoms' charges, and gives any maximum of the density on a bond between two like atoms of a non-metal or metalloid to those atoms.", "The values leave out spin–orbit coupling."], "caution": "The crystal's structure or ground state is in some doubt; see the notes after the results.", "values": {"mean_charges_e": {"Sr": 1.4, "Al": -2.62, "I": -0.87}, "mean_basin_volumes_Å3": {"Sr": 22.8, "Al": 64.1, "I": 56.0}}, "structure": {"cell": {"a": 15.638, "b": 6.604, "c": 9.581, "beta": 108.67}, "sites": [["Sr", "2a", 0, 0, 0], ["Sr", "4i", 0.3537, 0, 0.1558], ["Sr", "4i", 0.3527, 0, 0.6925], ["Al", "2b", 0, 0.5, 0], ["I", "2d", 0, 0.5, 0.5], ["I", "4i", 0.1743, 0, 0.8295], ["I", "4i", 0.1958, 0, 0.3435]], "relaxed_in": "r²SCAN+rVV10", "starting_structure": "a guess, made by putting other elements into another crystal's structure, and relaxing or resizing it with learned potentials"}, "ground_state": {"method": "r²SCAN+rVV10", "program": "our DFT code", "energy_above_hull_meV_per_atom": 16, "magnetic_order": "none"}, "notes_on_the_results": {"notes": ["The basins leave out 2% of the cell, where the density is under 0.001 electrons per bohr³.", "The remaining notes are on the crystal's structure and ground state.", "In r²SCAN+rVV10, a gap as narrow as this crystal's is often half the real one, or less."]}, "run_times": {"this_property": ["Our DFT code, r²SCAN+rVV10 single point with Bader charges (11 atoms, 100 k-points): 16 s on 16 vCPUs (Intel Xeon)."]}}